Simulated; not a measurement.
{"formula": "Ba2SrCu3F14", "space_group": "C2/c", "property": "orbital make-up of the electronic states", "method": {"name": "r²SCAN, with Löwdin's projections of the states", "program": "our DFT code", "known_error": "In our tests on 61 crystals, our DFT code and VASP agreed within 0.05 eV on a centre and 1 point on a share nine times in ten, but another choice of orbitals often changes a share by 10 to 60% of itself, and typically moves a centre by 0.1 eV, or by 0.3 for an early metal's d and 0.7 for a metal's p."}, "notes": ["Our DFT code projects the states on free atoms' orbitals, made orthogonal by Löwdin's method, and our own script averages over energy, so counts and shares are approximate.", "A shell's centre is the mean energy of the middle 80% of its filled states, over all its element's atoms, and its marks are the means around their 10% and 90% points. Its count includes its share of the bonds, so a formally empty shell has one too.", "What a shell has below the lowest energy that is counted, as in the 2s bands of N, O and F, is left out, so its count can be short.", "Energies are from the valence-band top, and states are counted down to −12 eV, or −17 for Ba 5p. A shell may have gaps between its marks, so its centre is a mean and needn't be a level. Weight in a distant band can pull a mark far out, and the centre too.", "The shares of the highest filled and the lowest empty state are means over any states that are degenerate with them. Those within 0.3 eV can differ, since a flatter band nearby can outweigh that state.", "The rest of the states lies in shells that aren't named, such as most elements' outer s, or in no orbital, as between the atoms. Most metals' empty p shells aren't projected on, so their neighbours' counts and shares take in part of that weight.", "The empty d shells of Ba and Sr are projected on for the shares, and not for the counts.", "The d shells of Ba and Sr are wide enough to take in part of the neighbours' states, so their weight in the filled states can be too high.", "These states are calculated without spin–orbit coupling, which would split Ba 5p.", "The remaining notes are on the crystal's structure and ground state.", "r²SCAN can choose the wrong magnetic order, or give one to a crystal that really has none."], "caution": "The crystal's structure or ground state is in some doubt; see the notes after the results.", "structure": {"cell": {"a": 13.675, "b": 5.336, "c": 14.894, "beta": 92.94}, "sites": [["Ba", "8f", 0.1956, 0.4558, 0.1152], ["Sr", "4e", 0, 0.9269, 0.25], ["Cu", "4a", 0, 0, 0], ["Cu", "8f", 0.1189, 0.4815, 0.3784], ["F", "8f", 0.0118, 0.469, 0.6612], ["F", "8f", 0.067, 0.0473, 0.1108], ["F", "8f", 0.0789, 0.2961, 0.4804], ["F", "8f", 0.1121, 0.2167, 0.9476], ["F", "8f", 0.1381, 0.1935, 0.3056], ["F", "8f", 0.164, 0.317, 0.7819], ["F", "8f", 0.2468, 0.4533, 0.4286]], "relaxed_in": "r²SCAN", "starting_structure": "a guess, made by putting other elements into another crystal's structure, and relaxing or resizing it with learned potentials"}, "values": {"filled_shells": {"Ba 5p": {"electrons_per_atom": 6.0, "centre_eV": -10.49, "lower_mark_eV": -10.6, "upper_mark_eV": -9.7}, "Cu 3d": {"electrons_per_atom": 8.8, "centre_eV": -3.68, "lower_mark_eV": -6.1, "upper_mark_eV": -1.4}, "F 2p": {"electrons_per_atom": 5.7, "centre_eV": -3.47, "lower_mark_eV": -5.5, "upper_mark_eV": -2.0}}, "shares_within_0.3_eV_of_the_valence_band_top_percent": {"Cu 3d": 71, "F 2p": 25, "the rest": 3}, "shares_within_0.3_eV_of_the_conduction_band_bottom_percent": {"Cu 3d": 60, "F 2p": 37, "the rest": 2}, "shares_of_the_highest_filled_state_percent": {"Cu 3d": 71, "F 2p": 25, "the rest": 3}, "shares_of_the_lowest_empty_state_percent": {"Cu 3d": 61, "F 2p": 36, "the rest": 3}}, "ground_state": {"method": "r²SCAN", "program": "our DFT code", "energy_above_hull_meV_per_atom": 0, "magnetic_order": "antiferromagnetic"}, "notes_on_the_results": {"notes": ["The highest energy at which Ba 5p holds most of the states is −10.38 eV, and the next band begins 3.45 eV above that.", "The remaining notes are on the crystal's structure and ground state.", "The crystal's relaxation moved far from the starting structure.", "Without a U, the gap in r²SCAN of a compound with moments on an open d shell can be several times too narrow."]}, "run_times": {"this_property": ["Our DFT code, r²SCAN single point with density of states, 2 runs (80 atoms, 45 k-points, 192-point k-mesh for the density of states, spin-polarised): 30 min each on 16 vCPUs (AMD EPYC).", "Of these, the runs added for the analysis of the shells (methods run: r²SCAN) used 8.1 vCPU-hours.", "Of these, the runs added for the analysis of the band edges (methods run: r²SCAN) used 8.1 vCPU-hours.", "A calculation may also rest on runs that weren't added for it."]}}